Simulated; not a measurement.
{"formula": "Fr4PtO4", "space_group": "I4/m", "property": "relaxed structure and formation energy", "method": {"name": "r²SCAN+rVV10", "program": "our DFT code", "known_error": "On compounds with a large volume per atom in our tests, it missed measured formation enthalpies by 0.06 eV per atom and volumes by 1.7% on average."}, "notes": ["A learned potential took the relaxation's first steps, and DFT finished it. No distortion of lower symmetry was looked for, except any that an order of spins or orbitals brings, so the crystal may be unstable against one.", "The values with spin–orbit coupling rest on a further run, with no atom moved and the spins started along c. All the others leave it out. In our tests on six compounds, our DFT code and VASP differed by 0.01 eV per atom on average in the coupling's effect on the formation energy.", "The hull is built from a list of measured and predicted phases of these elements, in the same method. Most of those were relaxed by a learned potential and then loosely by DFT, which in a few left the potential's cell as it was.", "The states at the Fermi level are averaged over about 0.1 eV.", "The formation energy is relative to bcc Fr (a calculated form, as the solid has never been made), fcc Pt and O₂ molecules.", "Our list of phases has no other structure of this formula, so none was compared.", "Nearly all the compounds of Fr from which the hull is built are copies of like elements' compounds, so a missing competing phase is likelier than usual.", "Francium has no stable isotope, so this crystal is radioactive.", "Without a U, r²SCAN+rVV10 can turn an insulating oxide or halide with moments into a metal.", "The magnetic orders were compared without spin–orbit coupling, which is strong on Pt, and can change which is lowest.", "r²SCAN+rVV10 can give a metal moments that are too large, or that the real one lacks, and can choose the wrong order."], "caution": "Some of these results are doubtful; see the notes after them.", "values": {"formation_energy_eV_per_atom": -1.201, "energy_above_hull_meV_per_atom": 0, "band_gap_eV": 0.0, "states_at_fermi_level_per_eV_per_atom": 0.36, "unenhanced_sommerfeld_coefficient_mJ_per_K2_per_mol_of_atoms": 0.85, "density_g_per_cm3": 8.38, "volume_Å3_per_atom": 25.34, "magnetic_order": "ferromagnetic", "kind_of_order_is_decided_in_this_method": false, "net_moment_μB_per_formula_unit": 2.0, "formation_energy_with_spin_orbit_eV_per_atom": -1.219, "band_gap_with_spin_orbit_eV": 0.0, "states_at_fermi_level_with_spin_orbit_per_eV_per_atom": 0.44, "dimensions_of_bonding": 3, "is_polar": false, "nearest_neighbours_Å": {"Pt–O": 1.95, "Fr–O": 2.88}, "neighbours": {"Fr": "5 O (2 at 2.88, 2 at 3.07 and 1 at 3.65 Å)", "Pt": "4 O at 1.95 Å [PtO₄ square]", "O": "1 Pt at 1.95 Å and 5 Fr (2 at 2.88, 2 at 3.07 and 1 at 3.65 Å)"}, "shortest_distances_of_other_pairs_Å": {"Fr–Fr": 3.9, "Fr–Pt": 3.91}, "lowest_mixture_of_other_formulas": [{"formula": "Fr3PtO4", "space_group": "I4/mmm", "share_of_atoms": 0.533, "formation_energy_eV_per_atom": -1.197, "structure_is_by_analogy": true}, {"formula": "Fr2O", "space_group": "R-3m", "share_of_atoms": 0.267, "formation_energy_eV_per_atom": -1.147, "structure_is_by_analogy": true}, {"formula": "Fr3Pt2O4", "space_group": "Cmcm", "share_of_atoms": 0.2, "formation_energy_eV_per_atom": -1.169, "structure_is_by_analogy": true}], "energy_above_that_mixture_meV_per_atom": -23}, "structure": {"cell": {"a": 8.778, "c": 5.918}, "sites": [["Fr", "8h", 0.2031, 0.3963, 0], ["Pt", "2a", 0, 0, 0], ["O", "8h", 0.068, 0.789, 0]], "relaxed_in": "r²SCAN+rVV10", "before_relaxation": {"source": "a guess, made by putting other elements into another crystal's structure, with its cell estimated from like compounds, by learned potentials and a fit to DFT's volumes", "space_group": "I4/m", "cell": {"a": 8.922, "c": 6.022}, "sites": [["Fr", "8h", 0.2066, 0.3949, 0], ["Pt", "2a", 0, 0, 0], ["O", "8h", 0.0659, 0.7866, 0]]}}, "notes_on_the_results": {"notes": ["The relaxed crystal is itself among the listed phases, one built by analogy with a form of Cs₄PtO₄.", "The magnetic order is undecided, since the lowest states are too close to rank with confidence.", "The Pt ions lie on a symmetry axis and, by a rough count from the net moment, may have their d level partly filled. Uniform strains that split it led to no clearly lower state, but no run started from a Jahn–Teller distortion that alternates from ion to ion. So r²SCAN+rVV10 could have missed a gap that needs such a distortion, or an order of the orbitals or charges."]}, "run_times": {"relaxation_and_ground_state": ["The learned potential PET-MAD, first guess at the structure, which DFT may not use (9 atoms): 10 s on 4 vCPUs (Intel Xeon).", "Our DFT code, r²SCAN+rVV10 single point, 5 runs (9 atoms): from 51 s (160 k-points, light settings) to 85 s (48 k-points, spin-polarised, light settings) on 4 vCPUs (Intel Xeon), summing to 5.3 min.", "Our DFT code, r²SCAN+rVV10 single point, 8 runs (spin-polarised): from 19 s (9 atoms, 384 k-points) to 2.5 min (18 atoms, 192 k-points) on 16 vCPUs, summing to 6.1 min.", "Our DFT code, r²SCAN+rVV10 relaxation (9 atoms, 180 k-points, spin-polarised, 6 steps): 4.3 min on 16 vCPUs (Intel Xeon).", "Our DFT code, r²SCAN+rVV10 single point with band energies, 2 runs (9 atoms, 384 k-points, spin-polarised): 20 s (bands at 3 k-points) and 79 s (bands at 191 k-points) on 16 vCPUs.", "Our DFT code, r²SCAN+rVV10 single point with density of states (9 atoms, 5×5×5 k-mesh, 10×10×10 k-mesh for the density of states, spin-polarised): 55 s on 16 vCPUs (Intel Xeon).", "Our DFT code, r²SCAN+rVV10+SOC single point with density of states (9 atoms, 5×5×5 k-mesh, 10×10×10 k-mesh for the density of states): 7.8 min on 16 vCPUs (Intel Xeon).", "Together these used 5.9 vCPU-hours."]}}